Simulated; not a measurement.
{"property": "migration barrier, by several methods", "host": "C", "host_structure": "diamond-cubic", "defect": "interstitial Pt", "charge": 0, "unpaired_electrons": 0, "definition": "The highest point of the lowest path that was found on which the guest can travel without end in at least one direction, counted from the defect's lowest form (a form is a relaxed local minimum), at a fixed charge and spin. As for diffusion in equilibrium, the path needn't pass through that form, though a guest that starts there has to get out of it first. The guest may take a host atom's site while that atom stays beside it (within 3.3 Å for the lowest form, unless the path has a lower one, and about 4.7 Å on the way, or 0.3 Å more in the larger cell). It leaves out the energy to form the defect, and any trapping at others. That path is r²SCAN's, for travel in all three dimensions. A rough first look in r²SCAN tried the charges +2, +1 and 0. This one was taken as the lowest of those over part of the gap. It needn't be the stable one at a given Fermi level.", "in_every_method": "The structures are r²SCAN's, in fixed supercells on the host's r²SCAN lattice, and the other methods' values are at those. A method shares the doubts of those that it builds on. There is no zero-point, thermal or spin–orbit term, and the two functionals have no added dispersion term. The values are for supercells with no spin polarisation, and a state with opposite moments on two parts of the defect can be lower.", "check_against_measurements": "The measured barriers were of guests and vacancies, mostly in silicon, all under 2.1 eV, and none of a halogen. RPA+ and CCSD(T) came no nearer than r²SCAN. The search can miss a lower form or path, which no later method would mend, and a measured barrier can include trapping or be along a harder direction.", "methods": [{"method": "r²SCAN", "program": "dft", "how": "Plane-wave PAW DFT, on the host's r²SCAN lattice, with the supercell fixed and all atoms free. Forms were relaxed from many starts and joined by climbing-image elastic bands, in r²SCAN at 420 eV, in 128 sites with one mean-value k-point. The search then went on from its low forms and hops in 432 sites with the Γ point. In all it took 174 relaxations and 203 bands in r²SCAN. r²SCAN's barrier is from single points on the deciding structures, at 520 eV with one mean-value k-point. Those runs were made earlier, and aren't among the times below.", "known_error": "It missed 20 measured barriers in covalent semiconductors by 0.11 eV on average (at worst 0.75 too low).", "barrier_eV": 4.66}, {"method": "HSE06", "program": "dft", "how": "r²SCAN's value, plus the change from r²SCAN to HSE06 in self-consistent single points, in 128 sites at 520 eV with one mean-value k-point.", "known_error": "It missed 20 measured barriers in covalent semiconductors by 0.14 eV on average (at worst 0.76 too low).", "barrier_eV": 4.65}, {"method": "RPA+ on r²SCAN's orbitals", "program": "dft", "how": "r²SCAN's value, plus the change from r²SCAN to exact exchange with random-phase correlation and a local short-range correction, evaluated once on r²SCAN's orbitals. That is for the whole cell of 128 sites at 500 eV, without the cores' correlation, at the one k-point (½, ½, 0).", "known_error": "It missed 19 measured barriers in covalent semiconductors by 0.11 eV on average (at worst 0.78 too low). Another k-point moved its change by up to 0.24 eV in a test with a small gap, and by 0.03 or less in four others.", "doubts": ["Some of these results are doubtful; see the notes after them."], "barrier_eV": 4.66, "each_run_with_its_scf": ["16.8 minutes on 32 vCPUs, with 24 GiB", "18.6 minutes on 32 vCPUs, with 24 GiB"], "notes_on_the_results": {"doubts": ["r²SCAN's own value at that k-point differs by 0.43 eV from that with the cell's usual sampling, so the defect's levels disperse or its state differs."]}}, {"method": "RPA+ on HSE06's orbitals", "program": "dft", "how": "HSE06's value, plus the change from HSE06 to exact exchange with random-phase correlation and a local short-range correction, evaluated once on HSE06's orbitals. That is for the whole cell of 128 sites at 500 eV, without the cores' correlation, at the one k-point (½, ½, 0).", "known_error": "It missed 20 measured barriers in covalent semiconductors by 0.11 eV on average (at worst 0.77 too low). Other k-points moved its change by up to 0.05 eV in five hops in Si and Ge.", "doubts": ["Some of these results are doubtful; see the notes after them."], "barrier_eV": 4.68, "each_run_with_its_scf": ["18.2 minutes on 32 vCPUs, with 30 GiB", "21.8 minutes on 32 vCPUs, with 30 GiB"], "notes_on_the_results": {"doubts": ["HSE06's own value at that k-point differs by 0.41 eV from that with the cell's usual sampling, so the defect's levels disperse or its state differs."]}}, {"method": "CCSD(T) embedded in RPA+", "program": "dft", "how": "The value in RPA+ on HSE06's orbitals, plus the change when coupled cluster with singles, doubles and perturbative triples replaces it for 96 electrons on and around 1 Pt and 13 C, in the same cell and at the same k-point. It keeps about 8 to 11 virtual natural orbitals for each occupied one, with an MP2 correction for more. The rest of the crystal stays in RPA+.", "known_error": "It missed 20 measured barriers in covalent semiconductors by 0.11 eV on average (at worst 0.73 too low). A larger region or more virtual orbitals moved it by up to 0.03 eV in five simple closed-shell hops.", "barrier_eV": 4.7, "each_run_with_its_scf_and_rpa": ["133.9 minutes on 60 vCPUs, with 83 GiB", "112.4 minutes on 60 vCPUs, with 82 GiB"]}], "warnings_in_those_runs": {"correlation_precision": "With these settings, the correlated method runs partly below double precision."}, "structures": {"about": "r²SCAN's places in the smaller cell, in Å, of the atoms near the change, at the minimum and then at the saddle, where like atoms are paired by nearness. The saddle needn't lie beside the minimum, so the arrows needn't show a single hop, and an atom's periodic image may be nearer to the guest than the place that is shown. A star marks CCSD(T)'s region.", "unit_cell_ang": [[3.56, 0.0, 0.0], [0.0, 3.56, 0.0], [0.0, 0.0, 3.56]], "supercell_ang": [[0.0, 7.12, 7.12], [7.12, 0.0, 7.12], [7.12, 7.12, 0.0]], "atoms": ["Pt* 0.00 0.00 0.00 → 0.10 -0.10 -0.10", "C* 1.38 -0.45 -1.72 → 0.54 -0.84 -3.18", "C* 1.28 0.79 -1.30 → 1.53 0.44 -1.45", "C* 0.58 -0.58 -4.11 → 0.39 -0.56 -4.46", "C* 0.44 -1.40 -1.73 → 0.13 -1.55 -2.08", "C* 2.51 -0.79 -2.45 → 2.48 -0.55 -2.23", "C* 1.59 -1.59 -3.38 → 1.80 -1.56 -3.07", "C* -0.36 0.36 -3.20 → -0.43 0.45 -3.08", "C* 0.68 1.30 1.30 → 0.67 1.24 1.25", "C* -1.30 -0.68 1.30 → -1.27 -0.66 1.27", "C* 0.79 -2.51 -2.46 → 0.89 -2.60 -2.38", "C* -1.32 1.32 -0.65 → -1.28 1.29 -0.63", "C* -0.79 -1.28 -1.29 → -0.87 -1.32 -1.33", "C* 1.51 -1.51 0.44 → 1.49 -1.50 0.43", "C 0.46 1.40 -2.35 → 0.58 1.30 -2.31", "C 3.32 -1.54 -1.45 → 3.29 -1.44 -1.37", "C -1.39 -0.45 -2.34 → -1.50 -0.43 -2.30", "C -0.32 -1.45 -4.99 → -0.45 -1.46 -5.14", "C 2.37 1.35 -0.53 → 2.39 1.27 -0.55", "C 1.45 0.32 -4.99 → 1.42 0.32 -5.05", "C 2.38 -2.38 -0.53 → 2.36 -2.34 -0.50", "C -1.20 -2.33 -4.09 → -1.22 -2.33 -4.12", "C 3.25 0.30 -3.22 → 3.27 0.32 -3.21", "C -0.30 -3.25 -3.22 → -0.26 -3.28 -3.27", "C 2.41 -2.41 -4.21 → 2.42 -2.33 -4.13", "C -0.34 -1.49 2.14 → -0.34 -1.49 2.14", "C 1.49 0.34 2.14 → 1.49 0.33 2.13", "C -0.42 2.23 -1.48 → -0.35 2.17 -1.45", "C 1.50 2.20 0.38 → 1.49 2.14 0.35", "C -2.20 -1.49 0.38 → -2.20 -1.48 0.40", "C 2.37 -0.56 1.25 → 2.37 -0.58 1.25", "C 0.57 -2.36 1.25 → 0.57 -2.37 1.26", "C -2.23 0.42 -1.48 → -2.27 0.44 -1.44", "C -1.35 -2.37 -0.53 → -1.37 -2.36 -0.49", "C -2.14 -1.43 -3.23 → -2.17 -1.42 -3.24", "C 3.22 0.33 0.31 → 3.24 0.33 0.34", "C 2.33 1.21 -4.09 → 2.32 1.19 -4.10", "C 1.54 -3.31 -1.45 → 1.55 -3.33 -1.38", "C -1.23 1.23 -4.12 → -1.23 1.24 -4.13", "C 4.13 -0.57 -0.56 → 4.14 -0.56 -0.53", "C -0.30 2.10 2.11 → -0.30 2.07 2.08", "C -2.10 0.31 2.11 → -2.09 0.31 2.10", "C 1.43 2.15 -3.23 → 1.44 2.12 -3.24", "C -2.12 2.12 0.34 → -2.10 2.10 0.33", "C 0.56 -0.56 3.00 → 0.56 -0.57 3.01", "C 1.47 -3.25 -5.03 → 1.46 -3.21 -5.01", "C 0.56 -2.33 -5.89 → 0.55 -2.35 -5.93", "C -3.05 -0.54 -0.54 → -3.06 -0.54 -0.53", "C 0.54 3.05 -0.54 → 0.56 3.01 -0.55", "C -0.33 -3.22 0.32 → -0.33 -3.21 0.33", "C 3.25 2.14 -1.45 → 3.26 2.13 -1.44", "C 4.12 1.22 -2.33 → 4.15 1.23 -2.34", "C 2.34 -0.56 -5.89 → 2.33 -0.57 -5.91"]}, "run_times": ["r²SCAN single point, in the DFT code, 2 runs (129 atoms): 9 to 10 s each on 16 vCPUs (AMD EPYC).", "HSE06 single point, in the DFT code, 2 runs (129 atoms): 38 to 41 s each on 16 vCPUs (AMD EPYC).", "RPA+ single point on r²SCAN's orbitals, in the DFT code, 2 runs (129 atoms): 1,009 to 1,118 s each on 32 vCPUs (AMD EPYC).", "RPA+ single point on HSE06's orbitals, in the DFT code, 2 runs (129 atoms): 1,092 to 1,307 s each on 32 vCPUs (AMD EPYC).", "CCSD(T) within RPA+ single point on HSE06's orbitals, in the DFT code, 2 runs (129 atoms): 6,745 to 8,038 s each on 60 vCPUs (Intel Xeon)."]}